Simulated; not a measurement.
{"property": "ideal compressive strength", "host": "TiSi2", "host_structure": "C54", "load": "compression along [0 1 0]", "series": ["Ideal strengths of C54 TiSi2", "The ideal strength of C54 crystals in compression along [0 1 0]"], "definition": "The crystal is shortened along [0 1 0], which is z, with its atoms and the other five stresses relaxed. The stress and strain along z count as positive in compression. The x axis is along [1 0 0]. The ideal strength is the first peak of the true stress against the engineering strain, along a path that keeps the cell's periodicity and the symmetry that the load leaves. It is an upper bound for a crystal with no defects, and real ones usually fail far below it.", "method": "r²SCAN, PBEsol and RPBE each relaxed the crystal and followed its own path, in VASP 6.6.1 (a patched build), in a cell of 6 atoms with 1,000 k-points and Methfessel–Paxton smearing of 0.2 eV. All values are from plane waves to 600 eV and the PAW datasets Ti_sv_GW and Si. Stresses were corrected for the basis's Pulay stress. An optimiser of ours relaxed whatever the load's symmetry leaves free, until what was left should change the stress by about 1% or 0.02 GPa, though a point, even the peak, can be some 6% high where the crystal is about to give way. The highest point was then nudged, within that symmetry, and relaxed again more tightly. A fall of under 2% or 0.12 GPa isn't counted as a peak. The peak is the highest calculated point, so its strain can be off by half a step, and its stress can be about 2% low. The runs had no spin, and at the highest stress a start from parallel moments found no lower state. r²SCAN's path was tested near its highest stress, and further back if it was unstable there. The test took the phonons by finite displacements (Phonopy), at the 6 wavevectors of a supercell of 36 atoms with 108 k-points, and long waves in every direction from the elastic constants under that stress. It misses instabilities at other wavevectors, and any that has healed by that strain. Wavevectors are in the conventional cell's reciprocal vectors. There is no spin–orbit coupling, zero-point motion or temperature.", "known_errors": "Values of this sort haven't been checked against measurements. In a sample of cases, a finer k-mesh with less smearing moved most peaks by under 1%, but several metals' by up to 7%. Where a curve pauses, the mesh can also decide whether that pause counts as the first peak, and so change the value severalfold. Single points in a second code, our DFT code, on the same structures gave most peak stresses within 2%, and all over 1 GPa within 6%. A metal's first slope is less certain than its peak. ", "peak_stress_GPa": {"r2SCAN": 56.6, "PBEsol": 54.4, "RPBE": 50.3}, "agreement": "The methods span 6.3 GPa, or 12% of their mean size.", "strain_at_the_peak_percent": {"r2SCAN": 15.3, "PBEsol": 14.6, "RPBE": 15.0}, "how_the_path_ends": {"r2SCAN, PBEsol and RPBE": "The stress passes through a smooth peak."}, "earlier_instability": "In r²SCAN the path becomes unstable at about 13.2% strain and 53.3 GPa, which is 94% of its highest stress, by a soft phonon at q = (0, 0.667, 0). Beyond that the crystal would leave this path. It may fail there, or turn into a less symmetric form that carries more, which wasn't followed.", "peak_stress_over_modulus_under_this_load_r2SCAN": 0.176, "unstrained_crystal": {"space_group": "Fddd (70)", "conventional_cell_to_which_the_indices_refer": {"r2SCAN": {"a_ang": 8.234, "b_ang": 4.782, "c_ang": 8.514}, "PBEsol": {"a_ang": 8.185, "b_ang": 4.764, "c_ang": 8.499}, "RPBE": {"a_ang": 8.318, "b_ang": 4.834, "c_ang": 8.601}}, "modulus_under_this_load_from_the_elastic_constants_r2SCAN_GPa": 322, "the_same_from_a_parabola_through_the_path's_first_three_points_r2SCAN_GPa": 323, "structure_r2SCAN": {"cell_ang": [[4.117, 4.257, 0.0], [0.0, 4.257, 2.391], [4.117, 0.0, 2.391]], "atoms_ang": ["Ti 0.000 0.000 0.000", "Ti 6.176 6.386 3.586", "Si 2.778 4.257 2.391", "Si 5.456 4.257 2.391", "Si 3.397 2.129 1.195", "Si 0.720 2.129 1.195"]}}, "path_r2SCAN": {"columns": ["strain_percent", "stress_GPa", "energy_meV_per_atom", "volume_change_percent", "strain_along_x_percent", "strain_along_y_percent", "the_Si–Si_bond_that_stretches_most_ang"], "rows": ["0.0 | -0.02 | 0.0 | 0.0 | 0.0 | 0.0 | 2.678", "0.8 | 2.63 | 0.9 | -0.6 | 0.1 | 0.1 | 2.677", "2.0 | 6.86 | 5.8 | -1.5 | 0.1 | 0.4 | 2.675", "4.0 | 14.6 | 24.5 | -2.9 | 0.4 | 0.8 | 2.677", "6.0 | 23.1 | 57.6 | -4.2 | 0.7 | 1.2 | 2.685", "8.0 | 32.0 | 106.7 | -5.4 | 1.1 | 1.7 | 2.706", "10.0 | 41.0 | 172.4 | -6.5 | 1.6 | 2.3 | 2.738", "12.0 | 49.3 | 254.7 | -7.2 | 2.5 | 2.9 | 2.781", "14.0 | 55.8 | 352.2 | -7.6 | 3.6 | 3.7 | 2.839", "14.6 | 56.4 | 383.9 | -7.3 | 4.2 | 4.2 | 2.862", "15.3 | 56.6 | 421.7 | -7.1 | 4.8 | 4.6 | 2.889", "15.6 | 56.0 | 440.6 | -6.9 | 5.2 | 4.9 | 2.908", "16.0 | 54.1 | 459.2 | -6.4 | 5.7 | 5.4 | 2.932"]}, "tests_of_stability_r2SCAN": {"columns": ["strain_percent", "lowest_phonon", "stiffness_of_the_softest_long_wave_GPa"], "rows": ["8.0 | 4.22 THz at q = (1, 0, 0) | 83.9", "12.0 | 3.18 THz at q = (0, 0.667, 0) | 65.6", "14.0 | 2.49i THz at q = (0, 0.667, 0) | 51.5"]}, "path_PBEsol_strain_percent_and_stress_GPa": "0.0 -0.01; 0.8 2.6; 2.0 6.76; 4.0 14.3; 6.0 22.6; 8.0 31.2; 10.0 39.8; 12.0 47.7; 14.0 53.8; 14.6 54.4; 15.3 54.3; 16.0 52.1", "path_RPBE_strain_percent_and_stress_GPa": "0.0 -0.02; 0.8 2.32; 2.0 6.07; 4.0 12.9; 6.0 20.5; 8.0 28.4; 10.0 36.3; 12.0 43.8; 14.0 49.6; 14.6 50.3; 15.0 50.3; 15.3 49.9; 15.6 49.5; 16.0 48.1", "at_the_highest_stress_r2SCAN": {"space_group": "Fddd (70)", "stresses_xx_yy_zz_yz_xz_xy_GPa_tension_positive": [-0.04, -0.01, -56.6, 0.0, 0.0, 0.0], "bonds_in_the_cell_with_their_lengths_unstrained_and_here_ang": ["2 Si–Si: 2.68 to 2.89", "4 Ti–Si: 2.78 to 2.87", "4 Si–Si: 2.52 to 2.55", "8 Ti–Si: 2.55 to 2.55", "8 Ti–Si: 2.74 to 2.49", "4 Si–Si: 2.79 to 2.48"], "structure": {"cell_ang": [[4.314, 4.455, 0.0], [0.0, 4.455, 2.025], [4.314, 0.0, 2.025]], "atoms_ang": ["Ti 0.000 0.000 0.000", "Ti 6.471 6.682 3.037", "Si 2.870 4.455 2.025", "Si 5.758 4.455 2.025", "Si 3.601 2.227 1.012", "Si 0.713 2.227 1.012"]}}, "run_times": ["r²SCAN relaxation of the crystal, in VASP (6 atoms): 535 s on 32 vCPUs (AMD EPYC).", "r²SCAN relaxations along the path, in VASP (6 atoms): 1,254 s on 32 vCPUs (AMD EPYC).", "r²SCAN single point at the peak, and a trial of moments, in VASP (6 atoms): 248 s on 32 vCPUs (Intel Xeon).", "r²SCAN phonons and stiffness of the unstrained crystal, in VASP (36 atoms): 5,038 s on 32 vCPUs (AMD EPYC).", "r²SCAN phonons and stiffness of the strained crystal, in VASP, 3 runs (36 atoms): 5,170 to 7,893 s each on 32 vCPUs (AMD EPYC, Intel Xeon).", "PBEsol relaxation of the crystal, in VASP (6 atoms): 117 s on 32 vCPUs (AMD EPYC).", "PBEsol relaxations along the path, in VASP (6 atoms): 494 s on 32 vCPUs (Intel Xeon).", "RPBE relaxation of the crystal, in VASP (6 atoms): 116 s on 32 vCPUs (Intel Xeon).", "RPBE relaxations along the path, in VASP (6 atoms): 673 s on 32 vCPUs (AMD EPYC)."]}